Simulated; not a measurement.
{"material": "amorphous Al₄₅Si₄₄Sc₁₁ oxynitride with 30% N", "family": "silicate, aluminate and oxynitride glasses", "design": {"Al": 45, "Mg": 0, "Sr": 0, "La": 0, "Y": 0, "Sc": 11, "Ta": 0, "Ti": 0, "nitrogen": 30}, "nominal_atomic_percent": {"Al": 18.03, "Si": 17.63, "Sc": 4.41, "O": 41.95, "N": 17.98}, "method": "One small cell of this glass, which a learned potential quenched from the melt. r²SCAN in the DFT code relaxed the atoms without spin, in a cell whose volume the potential had set, and HSE06 was run on the result. A gap lies between a cell's highest filled and lowest empty levels at Γ, so tail and defect states count. The formation energy is from the elements' crystals and O₂ and N₂ molecules, with no correction. The quench is many orders of magnitude faster than any real melt's, and the glass has no hydrogen or pores, so a deposited film may be denser or lighter. This composition may crystallise, unmix or lose nitrogen when it is really melted.", "check_against_measurements": "None of these values has been checked against measurements.", "atoms_in_the_cell": {"Al": 14, "N": 14, "O": 34, "Sc": 4, "Si": 14}, "shows_crystalline_order": false, "formation_energy_ev_per_atom": -2.521, "r2scan_gap_ev": 3.434, "hse06_gap_ev": 4.596, "relaxation": {"converged": true, "steps": 6, "energy_change_ev": -0.111, "largest_force_left_ev_per_angstrom": 0.023}, "structure_from_the_learned_potential": {"cubic_cell_side_angstrom": 9.872, "positions_angstrom": {"Al": [[7.437, 2.972, 9.131], [4.668, 2.069, 8.642], [6.651, 4.142, 6.713], [3.712, 8.775, 9.359], [8.079, 5.957, 4.32], [6.587, 6.883, 7.092], [9.496, 8.239, 8.047], [6.93, 8.403, 9.846], [4.382, 5.191, 9.146], [7.643, 3.201, 3.726], [5.267, 6.768, 1.445], [4.044, 8.766, 6.255], [6.208, 1.277, 5.011], [2.095, 3.611, 7.595]], "N": [[7.437, 7.014, 1.17], [6.31, 2.324, 0.699], [0.363, 9.596, 9.101], [1.633, 3.564, 3.571], [9.857, 8.42, 2.051], [7.701, 4.838, 2.933], [0.273, 1.409, 6.893], [9.233, 3.119, 4.787], [7.815, 7.799, 3.873], [5.042, 7.166, 3.267], [5.772, 5.03, 0.902], [2.334, 8.345, 0.648], [7.35, 9.58, 1.382], [2.638, 0.144, 6.016]], "O": [[7.369, 5.744, 5.96], [3.407, 2.519, 7.311], [7.635, 7.974, 8.182], [6.039, 2.973, 7.991], [6.569, 1.797, 3.272], [0.996, 2.929, 8.834], [6.442, 3.221, 5.215], [0.318, 6.61, 8.184], [8.214, 4.485, 0.075], [4.189, 0.508, 9.065], [4.165, 3.284, 2.401], [3.072, 7.382, 5.309], [5.645, 5.561, 7.827], [8.625, 2.147, 2.211], [4.103, 3.443, 9.68], [3.74, 5.025, 4.362], [0.532, 0.157, 4.387], [1.266, 0.918, 1.49], [5.036, 0.757, 6.384], [5.685, 7.865, 5.908], [2.796, 5.134, 8.214], [7.763, 1.083, 5.825], [8.567, 1.695, 9.203], [1.379, 4.48, 6.22], [3.506, 7.943, 7.772], [8.309, 3.47, 7.303], [3.777, 2.362, 4.723], [3.628, 6.106, 0.775], [1.025, 5.772, 0.963], [0.026, 5.855, 4.52], [0.406, 8.469, 6.392], [5.226, 7.974, 0.068], [5.63, 9.642, 4.195], [2.297, 6.883, 2.972]], "Sc": [[0.491, 7.926, 3.967], [0.52, 1.812, 3.06], [0.222, 4.949, 9.335], [2.053, 6.647, 7.073]], "Si": [[0.155, 1.393, 8.642], [3.302, 3.575, 3.727], [3.609, 6.593, 3.964], [0.632, 4.28, 4.745], [0.942, 9.325, 0.869], [0.964, 0.133, 5.97], [7.217, 1.36, 1.791], [3.607, 1.48, 6.051], [5.126, 3.459, 1.137], [8.165, 8.264, 2.17], [2.219, 6.791, 1.281], [8.782, 2.268, 6.213], [6.109, 8.138, 4.238], [7.421, 5.286, 1.337]]}}, "structure_relaxed_by_dft": {"cubic_cell_side_angstrom": 9.872, "positions_angstrom": {"Al": [[7.439, 2.971, 9.114], [4.665, 2.075, 8.679], [6.636, 4.134, 6.699], [3.712, 8.776, 9.365], [8.089, 5.97, 4.307], [6.582, 6.878, 7.078], [9.504, 8.241, 8.047], [6.922, 8.39, 9.846], [4.389, 5.189, 9.173], [7.645, 3.207, 3.714], [5.27, 6.754, 1.448], [4.032, 8.78, 6.245], [6.213, 1.275, 4.986], [2.095, 3.606, 7.6]], "N": [[7.452, 7.011, 1.153], [6.317, 2.324, 0.695], [0.363, 9.607, 9.112], [1.633, 3.582, 3.578], [9.851, 8.41, 2.047], [7.7, 4.847, 2.927], [0.262, 1.411, 6.886], [9.21, 3.142, 4.794], [7.788, 7.794, 3.849], [5.035, 7.178, 3.255], [5.78, 5.03, 0.878], [2.323, 8.321, 0.626], [7.351, 9.569, 1.376], [2.634, 0.153, 6.047]], "O": [[7.371, 5.741, 5.953], [3.406, 2.51, 7.328], [7.634, 7.973, 8.179], [6.025, 2.971, 7.989], [6.593, 1.797, 3.263], [0.991, 2.928, 8.846], [6.424, 3.223, 5.2], [0.333, 6.613, 8.217], [8.233, 4.477, 0.077], [4.213, 0.505, 9.094], [4.202, 3.292, 2.436], [3.064, 7.403, 5.299], [5.638, 5.562, 7.822], [8.649, 2.129, 2.203], [4.09, 3.445, 9.712], [3.736, 5.05, 4.36], [0.565, 0.138, 4.379], [1.306, 0.885, 1.511], [5.032, 0.747, 6.347], [5.676, 7.868, 5.897], [2.779, 5.139, 8.238], [7.756, 1.079, 5.829], [8.566, 1.691, 9.214], [1.371, 4.478, 6.234], [3.48, 7.958, 7.767], [8.286, 3.461, 7.311], [3.75, 2.391, 4.747], [3.625, 6.089, 0.801], [1.018, 5.752, 0.973], [0.036, 5.872, 4.524], [0.426, 8.471, 6.417], [5.221, 7.95, 0.058], [5.625, 9.646, 4.158], [2.288, 6.882, 2.965]], "Sc": [[0.525, 7.953, 3.918], [0.538, 1.809, 3.039], [0.229, 4.927, 9.354], [2.043, 6.644, 7.079]], "Si": [[0.144, 1.396, 8.633], [3.301, 3.596, 3.738], [3.606, 6.615, 3.962], [0.619, 4.286, 4.746], [0.953, 9.32, 0.863], [0.963, 0.13, 5.975], [7.234, 1.355, 1.782], [3.612, 1.483, 6.061], [5.138, 3.457, 1.15], [8.154, 8.249, 2.168], [2.214, 6.78, 1.274], [8.771, 2.272, 6.209], [6.1, 8.148, 4.224], [7.431, 5.289, 1.33]]}}, "run_times": ["a learned potential's quench at 7 K/ps in LAMMPS, 4 melts to a run, 4 runs (399 to 402 atoms): 4,499 to 4,594 s each on 4 vCPUs (AMD EPYC).", "a learned potential's quench of 6 small cells in LAMMPS (80 atoms): 318 s on 4 vCPUs (AMD EPYC).", "r²SCAN relaxation, 6 runs (80 to 82 atoms): 16 to 58 s each on 16 vCPUs (AMD EPYC, Intel Xeon).", "r²SCAN single point, 6 runs (80 to 82 atoms): 9 to 18 s each on 16 vCPUs (AMD EPYC, Intel Xeon).", "HSE06 single point, 6 runs (80 to 82 atoms): 13 to 27 s each on 16 vCPUs (AMD EPYC, Intel Xeon)."]}